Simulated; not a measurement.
{"property": "local vibrational modes of a defect", "host": "monoclinic ZrO₂", "formula": "ZrO2", "defect": "Ge on a site of Zr paired with N on a site of O", "symbol": "Ge_Zr–N_O", "charge": "+3", "space_group_of_the_host": "P2_1/c", "series": ["Local modes of N on a site of O paired with another defect, in monoclinic ZrO₂", "Local modes of Ge_Zr–N_O in monoclinic ZrO₂, by charge", "Local modes of Ge_Zr–N_O(+3) across hosts"], "method": "Every value is calculated by DFT, and not measured, in the plane-wave PAW program VASP 6.6.1, and is in the meta-GGA r²SCAN unless it's under another method's name. The cell has 72 sites, on the lattice of r²SCAN in our DFT code, with one mean-value k-point, a cutoff of 500 eV and the PAW files Ge_d, N_GW_new, O_GW_new and Zr_sv_GW. Its charge has a uniform background, and its forces no correction for that. Each run began with a rough one in PBEsol, from neutral atoms, whose mismatch in charge can set off a BRMIX warning there. The form and spin that it starts from were the lowest at this charge in HSE06, in a search of many sites, shapes and spins in our DFT code, on an earlier build, in which this charge is stable for some Fermi levels. That leaves out states whose carrier spreads into the host's bands. Such a search misses a lower form in about 4% of cases. r²SCAN relaxed that start, and moved the light atom (N#1) by ±0.02 Å along three axes. The other force constants began as the perfect supercell's in r²SCAN, with guessed springs for new bonds. Those that a local mode needs were then calculated, by further moves along it, until at least 95% of it lay along calculated moves. That analysis is by our own code. To compare methods, the screened hybrid HSE06 and the GGAs PBEsol and RPBE were each set to relax the defect in that cell, and to move it there along the highest of those modes, up to three (only the highest of a degenerate set), allowing for a small change in their shape. All keep that one lattice. Each method's own would change its values. There is no dispersion term, spin–orbit coupling, temperature or zero-point expansion of the lattice.", "lab_check": "For modes of heavier atoms, r²SCAN passed a check against 45 measured lines in semiconductors, with none in an oxide. It found no mode for one. Its harmonic values of the rest were 2.0% off on average and 9% at worst, and its changes between defects in one host were 8% off, with the right sign in 269 of the 270 that were over 3%. HSE06 was about 2% off, and PBEsol and RPBE 3 to 4% too low. Over both H and heavier atoms, 45 isotope shifts were 4.6% off. Most of the measured lines were read in abstracts, reviews and tables, and no mode in a gap of the host's bands was among them.", "known_error": "In 95 defects in oxides, nitrides and other crystals with wide gaps, a cell of about twice this size changed local modes by 0.5% on average and 2.6% at most, but for one that relaxed otherwise. A 2×2×2 k-mesh changed those of about 120 defects by 0.2% on average and 3% at most. Harder PAW files at 950 eV changed 115 defects' modes by 0.5% on average and 7% at most. Moving every atom changed three defects' by at most 0.2%. A mode near a band's edge can count as local in one cell and not in another, and one can be missed if it's weakly localised, above all in a gap, or if it lies mostly on a displaced neighbour. Under 1,000 cm⁻¹ HSE06's values, which come from its forces, are now and then rough. ", "definitions": "A local mode here lies outside the perfect crystal's phonon bands (over 1% above their top, or in a gap and 2.5% clear of them), and has at least 30% of its kinetic energy on the light atoms and their neighbours. The defect's other atoms may have modes of their own, which are given apart, and only where they were calculated and lie over 2% above the bands. The point group is that of the atoms within about 3 Å of the defect, to 0.05 Å. Modes that it makes degenerate are given as one, at their mean, since the cell's shape and its k-points can split them, and can lower the point group too. Wavenumbers are harmonic unless they're called anharmonic, and are for each element's commonest isotope. Whether a mode shows in infrared absorption or Raman scattering isn't calculated. A light atom's force constants and own wavenumbers are with every other atom held, along its three principal axes, and aren't lines of a spectrum. Its quartiles are those of the wavenumbers among which its kinetic energy along that axis is shared once all atoms move. Inside the host's bands these are rough, since they rest mostly on the perfect crystal's force constants, and are no sharp lines. A small v is a vacancy.", "structure_in_r²SCAN": {"shape": "One Ge lies 0.70 Å from a 7-fold site of Zr, with 4 O at 1.82 to 1.91 Å and 1 N at 1.88 Å. One N lies between the sites, with 2 O at 1.40 to 1.44 Å, 1 Ge at 1.88 Å and 1 Zr at 2.52 Å. A 3-fold site of O is empty, 2.62 Å from the Ge and 1.55 Å from the N. Those two atoms are 1.88 Å apart.", "point_group": "C1", "atoms_Å": {"N#1": "0.000 0.000 0.000", "O#2": "-0.272 -1.040 0.899", "O#3": "0.139 -0.547 -1.328", "Ge#4": "1.776 0.460 0.427", "Zr#5": "-1.462 0.690 -1.933"}, "largest_force_left_eV/Å": 0.004}, "electrons_in_r²SCAN": {"net_spin_μB": 0, "least_gap_within_one_spin_at_the_k_point_eV": 3.94, "energies_of_other_net_spins_above_it_unrelaxed_eV": {"2 μB": 4.12}}, "top_of_the_host's_phonon_bands_in_r²SCAN": "806 cm⁻¹, from the force constants of a perfect cell of 144 sites. Those lack the long-range field of the longest longitudinal optical waves, which may lie higher, or in a gap. Without that field a gap among the optical bands can also close, and a mode in it then isn't listed.", "local_modes": [{"r²SCAN_wavenumber_cm⁻¹": 1000, "degeneracy": 1, "lies": "24% above the host's phonon bands", "shares_of_its_kinetic_energy": {"N#1": 0.55, "O#2": 0.31, "O#3": 0.12}, "moves_for_a_longest_of_1": {"N#1": "0.45 0.89 0.06", "O#2": "-0.28 -0.58 0.28", "O#3": "0.04 -0.29 -0.32"}, "changes_of_bonds_with_those_moves": {"N#1–O#2": 1.38, "N#1–O#3": 0.75, "N#1–Ge#4": -0.7}, "isotopes_in_r²SCAN": [{"change": "¹⁵N in place of ¹⁴N at N#1", "wavenumber_cm⁻¹": 982, "shift_cm⁻¹": -18.3}, {"change": "¹⁸O in place of ¹⁶O at O#2", "wavenumber_cm⁻¹": 984, "shift_cm⁻¹": -16.8}], "by_method_cm⁻¹": {"r²SCAN": 1000, "HSE06": 1059, "PBEsol": 987, "RPBE": 970}, "methods'_range_as_%_of_their_mean": 8.8}], "light_atoms_in_r²SCAN": [{"atom": "N#1", "neighbours_Å": {"O#2": 1.402, "O#3": 1.443, "Ge#4": 1.883, "Zr#5": 2.52}, "principal_axes": [{"axis": "-0.63 -0.76 -0.16", "force_constant_eV/Å²": 35.2, "own_wavenumber_cm⁻¹": 827, "quartiles_cm⁻¹": [580, 1000, 1000]}, {"axis": "0.57 -0.58 0.58", "force_constant_eV/Å²": 22.0, "own_wavenumber_cm⁻¹": 654, "quartiles_cm⁻¹": [510, 730, 790]}, {"axis": "0.53 -0.27 -0.80", "force_constant_eV/Å²": 17.2, "own_wavenumber_cm⁻¹": 578, "quartiles_cm⁻¹": [340, 590, 730]}]}], "bonds_by_method_Å": {"mean from N#1 to O#2 and O#3": {"r²SCAN": 1.423, "HSE06": 1.403, "PBEsol": 1.414, "RPBE": 1.432}}, "host_crystal": {"primitive_cell_Å": ["5.1534 0.0000 -0.0098", "0.0000 5.2249 0.0000", "-0.8617 0.0000 5.2606"], "supercell_matrices": {"72 sites": [[-1, 1, 1], [-1, -1, 1], [1, 0, 2]]}}, "run_times": ["r²SCAN relaxation, force constants and local modes, in VASP, in the small cell (72 atoms): 4,253 s on 16 vCPUs (Intel Xeon).", "HSE06 relaxation and displacements, in VASP, in the small cell (72 atoms): 2,699 s on 32 vCPUs (AMD EPYC).", "PBEsol relaxation and displacements, in VASP, in the small cell (72 atoms): 343 s on 16 vCPUs (AMD EPYC).", "RPBE relaxation and displacements, in VASP, in the small cell (72 atoms): 640 s on 16 vCPUs (AMD EPYC).", "r²SCAN single point at another spin, in VASP, in the small cell (72 atoms): 339 s on 16 vCPUs (AMD EPYC)."]}